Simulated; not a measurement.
{"material": "P6₃cm GdInO₃(10-10) on Cmc2₁ Ag₂GeS₃(010)", "family": "junctions of semiconductors and insulators", "design": {"substrate": "Ag2GeS3", "film": "GdInO3", "fit": 1}, "method": "One abrupt interface between two stoichiometric slabs in vacuum, at 0 K, with the film strained to the substrate. Indices are on the axes of each space group's standard setting. Each crystal was relaxed beforehand in r²SCAN+rVV10 in VASP. The learned potential PET-MAD ranked its faces and endings, and with D3 chose the arrangement, and but for magnetic metals and some other magnets set the film's thinning and inner displacements and each slab's far face, which DFT holds as they are. r²SCAN+rVV10 in our DFT code (PAW, 480 eV, dipole correction) relaxed up to 6 Å on each side of the interface, and the same atoms of each slab alone, for up to three pairs of endings. The values are those of the pair with the highest work of separation less the cost of its two cuts, which is the potential's less what the bare slabs gain in DFT. Band edges are those of the unstrained bulk crystals in HSE06, plus any spin–orbit shift from r²SCAN in VASP, lined up by the atoms' potentials in each slab's middle, and followed to the interface along any field there.", "check_against_measurements": {"summary": "The valence offsets were compared with published measurements on 103 pairs, whatever face was measured, and the conduction offsets on 40, many of them derived from measured gaps. They were 0.91 and 0.93 eV off (root mean square). Half of the valence offsets were within 0.38 eV, but 19 missed by over 1 eV, and the worst by 3.9 eV. Sorted afterwards, those with a face that is said to be made neutral by a partly filled plane, or with a warning of a field, did no better than predicting no change, and those with a gap of over 6 eV were about 1.2 eV off. The work and the dipole are unchecked. About a fifth of the library was added after this comparison: most of its magnets, ordered alloys and semimetals, every crystal of over 24 atoms, and those with Pr, Nd or a noble gas.", "properties": {"valence offset": {"bar": "missed, with a mean error in a change of 0.92 eV, against a bar of 0.35 and 1.76 for predicting no change", "least_change_taken_as_resolved": "0.95 eV"}, "conduction offset": {"bar": "missed, with a mean error in a change of 0.70 eV, against a bar of 0.35 and 1.42 for predicting no change", "least_change_taken_as_resolved": "0.95 eV"}}}, "known_limit": "Where our DFT code holds a lanthanide's 4f shell in the core, it uses pslibrary's PAW files with an added f projector. That projector was set by agreement with VASP, so a repeat in VASP isn't wholly independent.", "warnings": ["The 4f electrons of Gd are held in the core, as for a trivalent atom, by pslibrary's PAW files with an added f projector that was set by agreement with VASP.", "Only those faces of GdInO₃ that have small cells were tried, so it may have one of lower energy.", "Nothing tests how far the two crystals would react in time, or whether this interface could be grown. Other faces, endings or oxygen contents can give very different values."], "caution": "Some of these results are doubtful; see the notes after them.", "substrate": {"formula": "Ag2GeS3", "space_group": "Cmc2_1", "lattice_lengths_A": [11.71, 6.995, 6.43], "face": "(010)", "cells_in_the_ending": 1, "outer_planes_before_relaxing": "Ag₂GeS, S₂ at 0.4 Å, GeS₂ at 1.2 Å, Ag₂S at 1.5 Å", "on_the_relaxed_bare_face": "each element's outermost atom lies at a depth of 0.0 Å for S, 0.9 Å for Ge and 1.0 Å for Ag", "hse06_gap_eV": 1.62, "r2scan_rvv10_gap_without_spin_orbit_coupling_eV": 0.92, "spin_orbit_coupling_included": true, "bare_ionisation_energy_eV": 6.19, "bare_electron_affinity_eV": 4.57}, "film": {"formula": "GdInO3", "space_group": "P6_3cm", "lattice_lengths_A": [6.323, 6.323, 12.297], "face": "(10-10)", "cells_in_the_ending": 1, "outer_planes_before_relaxing": "Gd₂In₂O₄, O₂ at 0.3 Å, Gd₂In₂O₄ at 1.9 Å, O₂ at 2.1 Å", "on_the_relaxed_bare_face": "each element's outermost atom lies at a depth of 0.0 Å for O, 0.3 Å for In and 0.3 Å for Gd", "note": "The lattice lengths are the unstrained crystal's, and the bare levels the strained film's.", "hse06_gap_eV": 3.54, "r2scan_rvv10_gap_without_spin_orbit_coupling_eV": 2.57, "spin_orbit_coupling_included": true, "bare_ionisation_energy_eV": 6.43, "bare_electron_affinity_eV": 2.89}, "fit": "1 cell of GdInO₃(10-10) on 1 of Ag₂GeS₃(010), with [1-210] along [001], in 75.3 Å² and 204 atoms; the film is strained by +1.7% and −4.8% in the plane and +2.0% along its normal", "values": {"valence_offset_eV": -1.67, "conduction_offset_eV": 0.25, "work_of_separation_J_per_m2": 1.11, "shortest_distance_across_A": 1.8, "interface_dipole_eV": -1.44, "alignment": "straddling (type I), with the lower conduction edge in Ag₂GeS₃ and the higher valence edge in Ag₂GeS₃"}, "standard_errors": {"work_of_separation_J_per_m2": 0.02, "valence_offset_eV": 0.01, "conduction_offset_eV": 0.01, "interface_dipole_eV": 0.01, "shortest_distance_across_A": 0.01}, "definitions": {"valence_offset_eV": "The film's valence edge less the substrate's.", "conduction_offset_eV": "The film's conduction edge less the substrate's.", "work_of_separation_J_per_m2": "The energy to part the interface into two relaxed slabs, with the film still strained.", "shortest_distance_across_A": "The shortest distance between an atom of the substrate and one of the film.", "interface_dipole_eV": "How far joining raises the film's levels against the substrate's, from where a common vacuum level puts them.", "standard_errors": "Rough allowances for tied endings, a field in a slab, charge in r²SCAN's bands or a semimetal's gap on the k-mesh. They aren't statistical, and leave out the method's own error."}, "search": ["the learned potential PET-MAD, with D3's dispersion, relaxed 30 placings of 3 pairs of endings, and has a work of separation of 1.11 J/m² for this one", "Ag₂GeS₃ ends, before relaxing and in one cell of its face, in Ag₂GeS, S₂ at 0.4 Å, GeS₂ at 1.2 Å, Ag₂S at 1.5 Å", "GdInO₃ ends, before relaxing and in one cell of its face, in Gd₂In₂O₄, O₂ at 0.3 Å, Gd₂In₂O₄ at 1.9 Å, O₂ at 2.1 Å", "the potential has no spin, and was given Y in place of Gd"], "other_endings": ["in the same DFT with GdInO₃ ending in Gd₂In₂O₆, Gd₂In₂O₄ at 1.8 Å, O₂ at 2.0 Å, which ranks 0.03 J/m² behind: valence offset −1.65 eV, conduction offset +0.27 eV, dipole −1.42 eV and work of separation 1.07 J/m², with a bare ionisation energy of 6.42 eV for GdInO₃ and O–Ge nearest across (its joined cell's furthest atom, of Ag, moved 1.74 Å; less sure, for a rearranged joined cell)", "in the same DFT with GdInO₃ ending in Gd₂In₂O₄, O₂ at 0.3 Å, Gd₂In₂O₆ at 2.0 Å, which ranks 0.04 J/m² behind: valence offset −1.67 eV, conduction offset +0.25 eV, dipole −1.40 eV and work of separation 1.05 J/m², with a bare ionisation energy of 6.46 eV for GdInO₃ and O–Ge nearest across (its joined cell's furthest atom, of Ag, moved 1.74 Å; less sure, for a rearranged joined cell)", "another pair of endings ties with the first, in this ranking or in the potential's alone, so its values could have come first"], "bonding": "shortest distance across 1.80 Å (O–Ge, the film's atom first); contacts within 1.17 times their covalent radii and 0.7 Å of both atoms' shortest: O–Ge 1.3 per nm² at 1.80 Å, O–Ag 4.0 per nm² at 2.12–2.47 Å, In–S 2.7 per nm² at 2.64–2.68 Å, Gd–S 2.7 per nm² at 2.82–2.95 Å", "structure": {"cell_A": [[6.43, 0.0, 0.0], [0.0, 11.71, 0.0], [0.0, 0.0, 60.48]], "symbols": "S Ag Ag Ge S S S S Ge Ag Ag S S Ag Ag Ge S S S S Ge Ag Ag S S Ag Ag Ge S S S S Ge Ag Ag S S Ag Ag Ge S S S S Ge Ag Ag S S Ag Ag Ge S S S S Ge Ag Ag S S Ag Ag Ge S S S S Ge Ag Ag S S Ag Ag Ge S S S S Ge Ag Ag S Gd Gd In In O O O O O O O O Gd Gd O O In In O O O O In In Gd Gd O O O O Gd Gd In In O O O O O O O O Gd Gd O O In In O O O O In In Gd Gd O O O O Gd Gd In In O O O O O O O O Gd Gd O O In In O O O O In In Gd Gd O O O O Gd Gd In In O O O O O O O O Gd Gd O O In In O O O O In In Gd Gd O O O O", "substrate_atoms": 84, "positions_from_the_learned_potential_A": [[1.33, 0.0, 7.75], [2.88, 3.69, 8.73], [2.87, 8.01, 8.72], [3.26, 0.0, 8.62], [0.58, 4.07, 8.02], [0.57, 7.64, 8.02], [4.38, 1.79, 9.0], [4.38, 9.92, 8.99], [0.15, 5.86, 9.16], [0.55, 1.87, 9.32], [0.55, 9.85, 9.32], [4.2, 5.86, 9.37], [1.04, 5.86, 11.32], [3.25, 9.85, 11.27], [3.24, 1.85, 11.26], [3.37, 5.85, 11.49], [0.78, 9.85, 11.8], [0.78, 1.86, 11.8], [3.93, 7.7, 12.51], [3.93, 4.01, 12.51], [0.18, 0.0, 12.75], [6.42, 7.66, 12.83], [6.42, 4.05, 12.83], [4.28, 0.0, 12.88], [1.06, 0.0, 14.86], [3.21, 4.05, 14.91], [3.21, 7.66, 14.91], [3.4, 0.0, 14.99], [0.72, 4.01, 15.23], [0.72, 7.7, 15.23], [3.93, 1.85, 16.01], [3.93, 9.86, 16.01], [0.18, 5.85, 16.25], [6.42, 1.8, 16.33], [6.42, 9.91, 16.33], [4.28, 5.85, 16.38], [1.06, 5.85, 18.35], [3.21, 9.91, 18.4], [3.21, 1.8, 18.4], [3.4, 5.85, 18.49], [0.72, 9.86, 18.73], [0.72, 1.85, 18.73], [3.93, 7.7, 19.5], [3.93, 4.01, 19.5], [0.18, 0.0, 19.74], [6.42, 7.66, 19.83], [6.42, 4.05, 19.83], [4.28, 0.0, 19.88], [1.06, 0.0, 21.85], [3.21, 4.05, 21.9], [3.21, 7.66, 21.9], [3.4, 0.0, 21.98], [0.72, 4.01, 22.22], [0.72, 7.7, 22.22], [3.93, 1.85, 23.0], [3.93, 9.86, 23.0], [0.18, 5.85, 23.24], [6.42, 1.8, 23.32], [6.42, 9.91, 23.32], [4.28, 5.85, 23.37], [1.06, 5.85, 25.35], [3.21, 9.91, 25.4], [3.21, 1.8, 25.4], [3.4, 5.85, 25.48], [0.72, 9.85, 25.78], [0.73, 1.81, 25.68], [4.0, 7.69, 26.49], [3.91, 4.0, 26.46], [0.19, 0.01, 26.76], [0.09, 7.71, 27.05], [6.4, 4.0, 26.71], [4.29, 11.66, 26.8], [1.09, 0.27, 28.85], [3.12, 3.97, 28.87], [2.76, 7.75, 28.63], [3.42, 0.02, 28.9], [0.55, 3.98, 29.17], [0.47, 7.74, 29.61], [4.4, 1.87, 29.56], [3.71, 9.85, 29.94], [6.17, 5.7, 30.27], [1.49, 2.47, 30.75], [6.14, 10.6, 30.42], [4.01, 5.95, 30.1], [5.94, 4.55, 52.44], [6.01, 10.41, 52.44], [4.09, 7.76, 52.54], [1.44, 1.9, 52.53], [6.16, 8.18, 52.64], [5.79, 2.32, 52.64], [4.13, 5.77, 52.73], [1.4, 11.63, 52.73], [3.8, 9.74, 52.61], [1.72, 3.89, 52.6], [0.53, 5.72, 50.93], [4.99, 11.57, 50.93], [2.75, 5.02, 50.9], [2.78, 10.87, 50.9], [2.79, 7.43, 50.82], [2.74, 1.58, 50.81], [0.69, 7.77, 50.83], [4.83, 1.91, 50.83], [0.74, 9.83, 50.63], [4.78, 3.97, 50.62], [1.61, 3.95, 49.15], [3.92, 9.8, 49.15], [1.67, 1.92, 48.97], [3.85, 7.78, 48.97], [5.98, 10.89, 48.94], [5.98, 5.04, 48.94], [5.96, 1.63, 48.99], [6.0, 7.48, 48.99], [1.77, 11.6, 48.83], [3.75, 5.74, 48.83], [2.76, 4.64, 47.14], [2.76, 10.5, 47.14], [0.62, 7.77, 47.14], [4.9, 1.92, 47.14], [2.76, 8.14, 47.14], [2.76, 2.29, 47.14], [0.79, 5.73, 47.14], [4.73, 11.58, 47.14], [0.43, 9.81, 47.14], [5.09, 3.95, 47.14], [3.74, 5.73, 45.43], [1.78, 11.59, 45.43], [5.98, 5.02, 45.28], [5.98, 10.88, 45.28], [5.98, 7.47, 45.28], [5.97, 1.61, 45.28], [3.83, 7.78, 45.28], [1.69, 1.92, 45.28], [3.93, 9.81, 45.12], [1.6, 3.96, 45.12], [4.81, 3.96, 43.58], [0.71, 9.81, 43.58], [4.9, 1.92, 43.42], [0.62, 7.78, 43.42], [2.76, 10.88, 43.42], [2.76, 5.03, 43.42], [2.76, 1.61, 43.42], [2.76, 7.47, 43.42], [4.99, 11.59, 43.27], [0.53, 5.73, 43.27], [5.98, 4.64, 41.55], [5.98, 10.5, 41.55], [3.83, 7.77, 41.55], [1.69, 1.92, 41.55], [5.98, 8.14, 41.55], [5.97, 2.29, 41.55], [4.0, 5.73, 41.55], [1.52, 11.58, 41.55], [3.65, 9.81, 41.55], [1.88, 3.95, 41.55], [0.53, 5.73, 39.84], [4.99, 11.59, 39.84], [2.76, 5.02, 39.69], [2.76, 10.88, 39.69], [2.76, 7.47, 39.69], [2.76, 1.61, 39.69], [0.62, 7.78, 39.69], [4.9, 1.92, 39.69], [0.71, 9.81, 39.53], [4.81, 3.96, 39.53], [1.6, 3.96, 37.99], [3.93, 9.81, 37.99], [1.69, 1.92, 37.83], [3.83, 7.78, 37.83], [5.98, 10.88, 37.83], [5.98, 5.03, 37.83], [5.97, 1.61, 37.83], [5.98, 7.47, 37.83], [1.78, 11.59, 37.68], [3.74, 5.73, 37.68], [2.75, 4.63, 36.04], [2.77, 10.47, 36.05], [0.61, 7.76, 35.96], [4.89, 1.92, 35.98], [2.75, 8.11, 36.01], [2.74, 2.3, 35.97], [0.76, 5.72, 35.96], [4.73, 11.6, 36.0], [0.42, 9.77, 35.98], [5.09, 3.94, 36.01], [3.81, 5.72, 34.39], [1.78, 11.6, 34.39], [5.93, 4.93, 34.15], [5.99, 10.94, 34.15], [6.01, 7.43, 34.04], [5.96, 1.68, 34.13], [3.89, 7.78, 34.2], [1.63, 1.95, 34.16], [3.96, 9.81, 34.06], [1.59, 4.0, 33.95], [4.64, 3.88, 32.59], [0.78, 9.9, 32.43], [4.7, 1.93, 32.2], [0.7, 7.88, 32.26], [2.81, 10.88, 32.53], [2.81, 5.14, 32.5], [2.54, 1.48, 32.31], [2.65, 7.37, 32.6], [4.91, 11.64, 32.29], [0.43, 5.72, 31.92]], "relaxed_positions_A": [[1.33, 0.0, 7.75], [2.88, 3.69, 8.73], [2.87, 8.01, 8.72], [3.26, 0.0, 8.62], [0.58, 4.07, 8.02], [0.57, 7.64, 8.02], [4.38, 1.79, 9.0], [4.38, 9.92, 8.99], [0.15, 5.86, 9.16], [0.55, 1.87, 9.32], [0.55, 9.85, 9.32], [4.2, 5.86, 9.37], [1.04, 5.86, 11.32], [3.25, 9.85, 11.27], [3.24, 1.85, 11.26], [3.37, 5.85, 11.49], [0.78, 9.85, 11.8], [0.78, 1.86, 11.8], [3.93, 7.7, 12.51], [3.93, 4.01, 12.51], [0.18, 0.0, 12.75], [6.42, 7.66, 12.83], [6.42, 4.05, 12.83], [4.28, 0.0, 12.88], [1.06, 0.0, 14.86], [3.21, 4.05, 14.91], [3.21, 7.66, 14.91], [3.4, 0.0, 14.99], [0.72, 4.01, 15.23], [0.72, 7.7, 15.23], [3.93, 1.85, 16.01], [3.93, 9.86, 16.01], [0.18, 5.85, 16.25], [6.42, 1.8, 16.33], [6.42, 9.91, 16.33], [4.28, 5.85, 16.38], [1.06, 5.85, 18.35], [3.21, 9.91, 18.4], [3.21, 1.8, 18.4], [3.4, 5.85, 18.49], [0.72, 9.86, 18.73], [0.72, 1.85, 18.73], [3.93, 7.7, 19.5], [3.93, 4.01, 19.5], [0.18, 0.0, 19.74], [6.42, 7.66, 19.83], [6.42, 4.05, 19.83], [4.28, 0.0, 19.88], [1.06, 0.0, 21.85], [3.21, 4.05, 21.9], [3.21, 7.66, 21.9], [3.4, 0.0, 21.98], [0.72, 4.01, 22.22], [0.72, 7.7, 22.22], [3.93, 1.85, 23.0], [3.93, 9.86, 23.0], [0.18, 5.85, 23.24], [6.42, 1.8, 23.32], [6.42, 9.91, 23.32], [4.28, 5.85, 23.37], [1.06, 5.85, 25.35], [3.21, 9.91, 25.4], [3.21, 1.8, 25.4], [3.4, 5.85, 25.48], [0.73, 9.85, 25.77], [0.73, 1.83, 25.68], [4.01, 7.69, 26.48], [3.89, 4.0, 26.49], [0.19, 0.02, 26.76], [0.11, 7.73, 27.05], [6.38, 4.01, 26.71], [4.29, 11.67, 26.78], [1.09, 0.27, 28.85], [3.08, 4.01, 28.9], [2.77, 7.76, 28.62], [3.43, 0.02, 28.88], [0.54, 3.96, 29.19], [0.49, 7.73, 29.61], [4.38, 1.88, 29.56], [3.75, 9.85, 29.91], [6.18, 5.71, 30.26], [1.48, 2.46, 30.77], [6.17, 10.62, 30.43], [4.02, 5.98, 30.1], [5.94, 4.56, 52.53], [6.01, 10.41, 52.53], [4.08, 7.76, 52.63], [1.43, 1.91, 52.63], [6.16, 8.18, 52.73], [5.79, 2.32, 52.73], [4.12, 5.78, 52.82], [1.4, 11.63, 52.82], [3.8, 9.74, 52.7], [1.71, 3.89, 52.69], [0.53, 5.72, 51.02], [4.99, 11.57, 51.02], [2.74, 5.02, 50.99], [2.77, 10.87, 50.99], [2.78, 7.43, 50.91], [2.73, 1.58, 50.91], [0.68, 7.77, 50.92], [4.83, 1.92, 50.92], [0.74, 9.83, 50.72], [4.78, 3.97, 50.72], [1.6, 3.95, 49.24], [3.91, 9.8, 49.24], [1.67, 1.92, 49.06], [3.85, 7.78, 49.06], [5.97, 10.89, 49.03], [5.97, 5.04, 49.03], [5.95, 1.63, 49.08], [5.99, 7.48, 49.08], [1.77, 11.6, 48.92], [3.75, 5.74, 48.92], [2.76, 4.65, 47.23], [2.76, 10.5, 47.23], [0.62, 7.78, 47.23], [4.9, 1.92, 47.23], [2.76, 8.14, 47.23], [2.75, 2.29, 47.23], [0.79, 5.73, 47.23], [4.73, 11.59, 47.23], [0.43, 9.81, 47.23], [5.09, 3.96, 47.23], [3.74, 5.73, 45.52], [1.77, 11.59, 45.52], [5.97, 5.03, 45.37], [5.97, 10.88, 45.37], [5.98, 7.47, 45.37], [5.97, 1.61, 45.37], [3.83, 7.78, 45.37], [1.69, 1.92, 45.37], [3.92, 9.81, 45.21], [1.59, 3.96, 45.21], [4.81, 3.96, 43.67], [0.71, 9.81, 43.67], [4.9, 1.92, 43.51], [0.61, 7.78, 43.51], [2.76, 10.88, 43.51], [2.76, 5.03, 43.51], [2.75, 1.61, 43.51], [2.76, 7.47, 43.51], [4.99, 11.59, 43.36], [0.53, 5.73, 43.36], [5.97, 4.65, 41.65], [5.97, 10.5, 41.64], [3.83, 7.78, 41.65], [1.68, 1.92, 41.64], [5.97, 8.14, 41.64], [5.97, 2.29, 41.65], [4.0, 5.73, 41.65], [1.52, 11.59, 41.64], [3.64, 9.81, 41.65], [1.87, 3.96, 41.65], [0.53, 5.73, 39.93], [4.99, 11.59, 39.93], [2.76, 5.03, 39.78], [2.76, 10.88, 39.78], [2.76, 7.47, 39.78], [2.76, 1.61, 39.78], [0.61, 7.78, 39.78], [4.9, 1.92, 39.78], [0.71, 9.81, 39.62], [4.81, 3.96, 39.62], [1.59, 3.96, 38.08], [3.92, 9.81, 38.08], [1.69, 1.92, 37.92], [3.83, 7.78, 37.92], [5.97, 10.88, 37.92], [5.97, 5.03, 37.92], [5.97, 1.61, 37.92], [5.98, 7.47, 37.92], [1.77, 11.59, 37.77], [3.74, 5.73, 37.77], [2.75, 4.63, 36.09], [2.76, 10.47, 36.1], [0.61, 7.76, 36.01], [4.89, 1.92, 36.04], [2.77, 8.1, 36.08], [2.73, 2.27, 36.04], [0.75, 5.73, 36.03], [4.74, 11.6, 36.06], [0.42, 9.77, 36.05], [5.08, 3.94, 36.07], [3.79, 5.73, 34.41], [1.78, 11.6, 34.41], [5.93, 4.93, 34.17], [5.98, 10.95, 34.18], [6.01, 7.43, 34.09], [5.95, 1.7, 34.18], [3.88, 7.78, 34.24], [1.63, 1.94, 34.2], [3.94, 9.81, 34.1], [1.59, 4.0, 34.01], [4.62, 3.88, 32.61], [0.74, 9.89, 32.45], [4.71, 1.94, 32.18], [0.68, 7.87, 32.28], [2.8, 10.86, 32.51], [2.78, 5.13, 32.49], [2.54, 1.49, 32.34], [2.63, 7.39, 32.65], [4.93, 11.65, 32.29], [0.41, 5.72, 31.93]], "largest_force_eV_per_A": 0.04}, "notes_on_the_results": {"warnings": ["The joined cell has rearranged, moving an atom of Ag in Ag₂GeS₃ by 1.7 Å, and another search could end elsewhere."]}, "run_times": ["structure search with the learned potential PET-MAD and D3 (204 atoms): 467 s on 16 vCPUs (AMD EPYC).", "r²SCAN+rVV10 potentials and edges of a bulk crystal in our DFT code (12 atoms): 7 s on 16 vCPUs (AMD EPYC).", "HSE06 band edges of a bulk crystal in our DFT code (12 atoms): 14 s on 16 vCPUs (AMD EPYC).", "r²SCAN+rVV10 potentials and edges of a bulk crystal in our DFT code (30 atoms): 11 s on 16 vCPUs (AMD EPYC).", "HSE06 band edges of a bulk crystal in our DFT code (30 atoms): 59 s on 60 vCPUs (AMD EPYC).", "r²SCAN+rVV10 relaxation of a slab in our DFT code, 9 runs (120 to 204 atoms): 766 to 16,967 s each on 16 vCPUs (Intel Xeon).", "r²SCAN+rVV10 single point of a slab in our DFT code, 6 runs (120 to 204 atoms): 298 to 8,319 s each on 16 vCPUs (Intel Xeon).", "r²SCAN+rVV10 relaxation of a slab in our DFT code (84 atoms): 111 s on 16 vCPUs (Intel Xeon).", "r²SCAN+rVV10 single point of a slab in our DFT code (84 atoms): 59 s on 16 vCPUs (AMD EPYC)."]}